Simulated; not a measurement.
{"property": "nucleation of a metal on a surface: a small cluster, flat against heaped", "metal": "In", "atoms": 3, "substrate": "bare β-Si₃N₄(0001)", "series": ["In clusters on bare β-Si₃N₄(0001), by the number of atoms", "Clusters of 3 atoms on bare β-Si₃N₄(0001), by the metal", "Clusters of 3 In atoms, by the substrate"], "slab": "The slab was cut from the bulk crystal, with five atomic planes. Its lowest layers are held at the bulk's places, and their cut bonds are capped with H. Its top was annealed with the learned potential PET-MAD-S 1.6, and r²SCAN+rVV10 then chose among several forms. Its cell has 123 atoms. This is the cleaved face, whose threefold Si and twofold N atoms have states in the gap. The crystal's own narrow channels run straight through the slab, to its held back. So a structure in which the slab's atoms have moved far can count some of that gain as binding.", "method": "Plane-wave PAW DFT, with a dipole correction, a 2×2 k-mesh and 0.03 eV of Gaussian smearing, from which the energies are extrapolated to none. r²SCAN+rVV10 (cutoff 510 eV) chose the structures. PBEsol (510 eV) and rev-vdW-DF2 (510 eV) relaxed those again wherever they give a value, with no wider search. All are on r²SCAN+rVV10's lattice. In the DFT code each final energy had a search for lower electronic states with collinear spins, which doesn't try every magnetic order. There is no spin–orbit, zero-point or thermal term, and no vibrations were calculated. The free atom is in each method's lowest state, which needn't be the real atom's.", "search": "The learned potentials PET-MAD-S v1.6.0 and PET-OMat-S v1.0.0 (with D3) and a third one relaxed 370 random, grown and altered starts, and any that split or came within 4.3 Å of its periodic image was dropped. r²SCAN+rVV10 at 450 eV on a 1×1 k-mesh shifted off Γ began to relax 10 of their low structures, and went on with 6, of which 3 had the full settings. A potential also chose some of the relaxations' steps, but every structure here ends on DFT's own forces (at most 0.06 eV/Å, or 0.08 in the other relaxed methods).", "definitions": "A cluster is heaped if an atom sits on top of others, or stands over 1.2 Å above one and clearly further from the slab, so an upright one counts. Any other is called flat, and can be tilted, puckered or even three-dimensional. Either may be a saddle. One under which a bond of the slab has parted counts apart, as reacted. Reactions, alloying and defects weren't searched for. But for their difference, the energies are of the lower of flat and heaped, and a positive binding is a gain.", "known_errors": "This method missed our own marks against measurements. In r²SCAN+rVV10, dimers' binding on metals had a median error of 47% (0.09 eV; always guessing the measured median gives 34%), too strong in 6 of 14, with the right sign in 10 of 11 changes over 0.1 eV. Lone atoms' binding, nearly all on metals, had a median error of 26% (0.53 eV; always guessing the measured median gives 15%), too strong in 21 of 26, with the right sign in 48 of 62 changes over 0.1 eV. Whether the flat cluster of six is the lower gave the observed wetting in 50 of 59 pairs, and wrongly said 'wets' in 9 and 'does not wet' in 0, while guessing that metals alone are wetted gets 50. No nitride, silica or passivated face was among these. A search of twice the effort from another seed, on 25 random pairs of this sort, ended over 0.1 eV lower for 8 of 129 structures and as much higher for 1 (by at most 1.2 eV, or 11% of that one's binding against free atoms). It found 6 forms that the first hadn't, and missed 3. With a denser mesh (and a metal one layer thicker) or a wider sheet, the binding per atom of 12 clusters of four against free atoms moved by at most 0.09 eV (2%). Heaped less flat moved by at most 0.11 eV (10% of its mean size), but for one case whose new search missed the lowest heap, by 2.0 eV.", "energies_eV": {"binding per atom, against lone adatoms": {"r²SCAN+rVV10": 0.08, "PBEsol": 0.15, "rev-vdW-DF2": 0.03}, "binding of the last atom, against a lone adatom": {"r²SCAN+rVV10": -0.43, "PBEsol": -0.4, "rev-vdW-DF2": -0.46}, "binding per atom, against free atoms": {"r²SCAN+rVV10": 3.17, "PBEsol": 3.12, "rev-vdW-DF2": 2.92}}, "agreement_on_the_sign": {"binding per atom, against lone adatoms": "too close to tell, as a value is within 0.04 eV of zero"}, "forms_not_found": {"heaped": "Of the heaped structures that r²SCAN+rVV10 followed, 2 became flat."}, "structures_in_r²SCAN+rVV10": {"surface_cell_ang": [[13.16, 0.0], [-6.58, 11.4]], "flat": {"shape": "planar", "raised_atoms": 0, "distances_between_neighbours_ang": [2.89, 3.23, 3.8], "each_atom's_nearest_in_the_slab_ang": ["N 2.34", "N 2.29, Si 2.63", "N 2.42, Si 2.63"], "heights_over_the_clean_slab's_highest_atom_but_H_ang": [1.64, 1.25, 1.3], "largest_move_of_a_slab_atom_but_H_ang": 0.31, "bader_charge_e": 1.53, "atoms'_Hirshfeld_moments_muB": [0.4, 0.0, 0.0], "moment_of_the_cell_muB": 1.0, "highest_filled_and_lowest_empty_level_on_the_mesh_from_the_vacuum_eV": [-4.79, -3.86], "binding_within_the_cluster_lifted_off_and_frozen_eV": 3.01, "binding_of_that_frozen_cluster_to_the_slab_eV": 6.51, "distance_to_its_periodic_image_ang": 9.5, "atoms_from_its_middle_ang": ["In 0.66 -2.02 0.24", "In -1.77 0.87 -0.15", "In 1.10 1.15 -0.10"], "nearest_slab_atoms_ang": ["N -2.43 -0.74 -1.64", "N 1.73 -1.11 -1.62", "N -0.06 2.61 -1.63", "Si -3.29 2.43 -1.61", "Si 3.15 1.80 -1.61", "Si -0.63 -3.47 -1.63", "Si -1.99 0.08 -3.09", "Si 0.46 1.84 -3.09", "N -2.65 1.67 -3.10", "N 2.17 1.62 -3.09", "N -0.26 0.26 -3.01"]}}, "lone_adatom": {"binding_against_the_free_atom_eV": {"r²SCAN+rVV10": 3.1, "PBEsol": 2.97, "rev-vdW-DF2": 2.89}, "in_r²SCAN+rVV10": {"each_atom's_nearest_in_the_slab_ang": ["N 2.51, N 2.64, Si 2.79"], "heights_over_the_clean_slab's_highest_atom_but_H_ang": [1.33], "largest_move_of_a_slab_atom_but_H_ang": 0.33, "bader_charge_e": 0.64, "atoms'_Hirshfeld_moments_muB": [0.4], "moment_of_the_cell_muB": 1.0, "highest_filled_and_lowest_empty_level_on_the_mesh_from_the_vacuum_eV": [-5.09, -3.7]}}, "free_atom's_unpaired_electrons": {"r²SCAN+rVV10": 1.0, "PBEsol": 1.0, "rev-vdW-DF2": 1.0, "HSE06+D3(BJ)": 1.0}, "clean_slab_in_r²SCAN+rVV10": {"band_edges_from_the_vacuum_on_a_3x3_mesh_through_Gamma_eV": [-6.19, -3.34]}, "other_runs": "Those of the lone adatom, the clean slab and the other references are in this pair's record of two atoms, and each smaller cluster's in its own.", "run_times": ["relaxations with a learned potential, and not DFT, 3 runs (126 atoms): 2 to 17 s each on one shared H100.", "search for a cluster's structures on the learned potential PET-MAD-S v1.6.0 (126 atoms): 1,149 s on 8 vCPUs (AMD EPYC).", "search for a cluster's structures on the learned potential PET-OMat-S v1.0.0 (126 atoms): 536 s on 8 vCPUs (AMD EPYC).", "r²SCAN+rVV10 points of a first look at a cluster, in the DFT code, 3 runs (126 atoms): 110 to 187 s each on 8 vCPUs (AMD EPYC, Intel Xeon).", "r²SCAN+rVV10 points of a first look at a cluster (first steps chosen on PET-MAD-S v1.6.0, corrected to them), in the DFT code, 5 runs (126 atoms): 133 to 417 s each on 8 vCPUs (AMD EPYC 9755, Intel Xeon).", "r²SCAN+rVV10 points of a first look at a cluster (first steps chosen on PET-OMat-S v1.0.0, corrected to them), in the DFT code, 2 runs (126 atoms): 128 to 188 s each on 8 vCPUs (AMD EPYC, Intel Xeon).", "r²SCAN+rVV10 points that relax a cluster (first steps chosen on PET-OMat-S v1.0.0, corrected to them), in the DFT code (126 atoms): 156 s on 8 vCPUs (AMD EPYC).", "r²SCAN+rVV10 points that relax a cluster, in the DFT code, 2 runs (126 atoms): 56 to 1,225 s each on 8 vCPUs (AMD EPYC, Intel Xeon).", "r²SCAN+rVV10 points that relax a cluster (first steps chosen on PET-MAD-S v1.6.0, corrected to them), in the DFT code, 3 runs (126 atoms): 87 to 1,142 s each on 8 vCPUs (AMD EPYC).", "r²SCAN+rVV10 points that relax a cluster, with the search for lower states, in the DFT code (126 atoms): 342 s on 16 vCPUs (AMD EPYC).", "r²SCAN+rVV10 points that relax a cluster, with the search for lower states (first steps chosen on PET-MAD-S v1.6.0, corrected to them), in the DFT code, 2 runs (126 atoms): 666 to 786 s each on 16 vCPUs (AMD EPYC, Intel Xeon).", "PBEsol points that relax a cluster, with the search for lower states (first steps chosen on PET-MAD-S v1.6.0, corrected to them), in the DFT code (126 atoms): 191 s on 16 vCPUs (Intel Xeon).", "rev-vdW-DF2 points that relax a cluster, with the search for lower states (first steps chosen on PET-MAD-S v1.6.0, corrected to them), in the DFT code (126 atoms): 391 s on 16 vCPUs (Intel Xeon).", "r²SCAN+rVV10 single points of a cluster lifted off its slab, with the search for lower states, in the DFT code (3 atoms): 113 s on 8 vCPUs (AMD EPYC 9755)."]}